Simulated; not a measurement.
{"property": "energy of slip along a plane", "host": "CdS", "host_structure": "wurtzite", "slip": "slip by 1/3[-1 2 -1 0] on (1 0 -1 0), between its closer planes", "series": ["The slip by 1/3[-1 2 -1 0] on (1 0 -1 0), between its closer planes in wurtzite crystals", "Slip in wurtzite CdS"], "definition": "It's the generalised stacking-fault energy: the excess over the perfect crystal, for each unit of area, as the crystal above a plane slips on that below. Its highest value is the unstable fault energy, and isn't a dislocation's Peierls barrier. On the straight path the atoms and the cell relax only along the normal. Its second half mirrors its first. On the free path they also relax sideways, at right angles to the vector. No atom relaxes along the vector, and the plane keeps its smallest cell, so a lower route may exist. Where the plane has unlike gaps between its layers of atoms, the curve is for one of them, which the structure shows.", "method": "r²SCAN, with plane waves and PAW, in a leaning periodic cell of 24 atoms with no vacuum, and one slip plane in its 22 Å. The learned potential PET-MAD mapped 165 shifts, up to 1.5 Å to either side of the straight path. Its lowest route gave the free path's starts. The plane waves faded out smoothly about a cutoff of 390 eV, with Gaussian smearing of 0.05 eV, and energies are taken to zero width. It was relaxed on 7×4×1 (generalised) k-points, and its energy is on 11×7×1 (generalised). The DFT code's search for lower electronic states ran on each final structure, and included magnetic ones. HSE06, PBEsol and LDA repeated the highest points as single points on r²SCAN's structures, at 300, 300 and 300 eV. The structures were scaled by 0.991 for PBEsol and 0.979 for LDA, which brings the pure host to that functional's own volume. HSE06 took the coarser mesh, and its energies add r²SCAN's change from that to the finer one. There is no spin–orbit coupling, and no vibration or temperature. Neighbours are listed out to 3.10 Å, or to 1.22 times the nearest one's distance if that is more.", "known_errors": "The energy of slip hasn't been checked against measurements. Cells half as long again moved six curves' tops by 0.3% on average. A search on a wider grid, with about four times the points, found no lower unbroken path for any of 20 curves drawn at random.", "geometry_r2SCAN": {"vector_in_the_printed_cells_ang": [-4.164, 0.0, 0.0], "its_length_ang": 4.164, "gap_between_the_atomic_planes_ang": 1.202}, "straight_path": {"highest_energy_mJ_per_m2": {"r2SCAN": 983, "HSE06": 925, "PBEsol": 986, "LDA": 1099}, "agreement": "The methods agree on the sign. They span 174, or 17% of their mean size.", "its_share_of_the_vector": 0.5, "steepest_slope_r2SCAN_GPa": 11.52, "curve_r2SCAN": {"share_of_the_vector": [0.062, 0.125, 0.188, 0.25, 0.312, 0.375, 0.438, 0.5], "energy_mJ_per_m2": [174, 465, 682, 818, 900, 948, 973, 983], "restoring_stress_GPa": [11.09, 10.16, 6.66, 4.05, 2.42, 1.38, 0.63, 0.0], "expansion_along_the_normal_ang": [0.13, 0.35, 0.55, 0.7, 0.8, 0.88, 0.92, 0.93], "gap_on_the_mesh_eV": [2.04, 1.94, 1.84, 1.66, 1.48, 1.36, 1.3, 1.23], "shortest_distance_across_the_plane_ang": ["Cd–S 2.42", "S–Cd 2.39", "S–Cd 2.39", "Cd–S 2.39", "Cd–S 2.39", "Cd–S 2.38", "Cd–S 2.38", "Cd–S 2.38"]}, "at_the_highest_point_r2SCAN": {"on_the_coarser_mesh_mJ_per_m2": 982, "nearest_inequivalent_atoms": [{"element": "Cd", "height_ang": -3.45, "neighbours_ang": "1 S at 2.473, 1 S at 2.550, 2 S at 2.558", "bader_charge_e": 0.96}, {"element": "S", "height_ang": -3.42, "neighbours_ang": "1 Cd at 2.479, 3 Cd at 2.553", "bader_charge_e": -0.93}, {"element": "S", "height_ang": -1.12, "neighbours_ang": "1 Cd at 2.384, 1 Cd at 2.473, 1 Cd at 2.550", "bader_charge_e": -0.94}, {"element": "Cd", "height_ang": -1.09, "neighbours_ang": "1 S at 2.384, 1 S at 2.479, 1 S at 2.550", "bader_charge_e": 0.9}, {"element": "S", "height_ang": 1.15, "neighbours_ang": "1 Cd at 2.384, 1 Cd at 2.473, 1 Cd at 2.550", "bader_charge_e": -0.94}, {"element": "Cd", "height_ang": 3.48, "neighbours_ang": "1 S at 2.473, 1 S at 2.550, 2 S at 2.558", "bader_charge_e": 0.96}], "cell_ang": [[4.164, 0.0, 0.0], [0.0, 6.765, 0.0], [-2.082, 0.0, 22.569]], "atoms_ang": ["Cd 0.000 3.383 0.589", "S 0.000 0.832 0.615", "Cd 0.000 0.000 3.018", "S 0.000 4.215 2.991", "Cd 2.082 3.383 4.199", "S 2.082 0.832 4.227", "Cd 2.082 0.000 6.624", "S 2.082 4.215 6.593", "Cd 0.000 3.383 7.823", "S 0.000 0.832 7.848", "Cd 0.000 0.000 10.183", "S 0.000 4.215 10.152", "Cd 0.000 3.383 12.386", "S 0.000 0.832 12.416", "Cd 0.000 0.000 14.745", "S 0.000 4.215 14.721", "Cd 2.082 3.383 15.945", "S 2.082 0.832 15.976", "Cd 2.082 0.000 18.369", "S 2.082 4.215 18.342", "Cd 0.000 3.383 19.550", "S 0.000 0.832 19.578", "Cd 0.000 0.000 21.979", "S 0.000 4.215 21.954"]}}, "free_path": {"highest_energy_mJ_per_m2": {"r2SCAN": 919, "HSE06": 853, "PBEsol": 921, "LDA": 1035}, "agreement": "The methods agree on the sign. They span 182, or 20% of their mean size.", "its_share_of_the_vector": 0.5, "curve_r2SCAN": {"share_of_the_vector": [0.062, 0.125, 0.188, 0.25, 0.312, 0.375, 0.438, 0.5, 0.562, 0.625, 0.688, 0.75, 0.812, 0.875, 0.938], "energy_mJ_per_m2": [171, 448, 649, 774, 847, 889, 910, 919, 910, 889, 847, 774, 649, 448, 171], "restoring_stress_GPa": [10.75, 9.53, 6.12, 3.64, 2.12, 1.17, 0.52, 0.0, -0.52, -1.17, -2.12, -3.64, -6.12, -9.53, -10.75], "expansion_along_the_normal_ang": [0.11, 0.32, 0.5, 0.64, 0.74, 0.81, 0.85, 0.87, 0.85, 0.81, 0.74, 0.64, 0.5, 0.32, 0.11], "move_to_the_side_ang": [0.0, 0.0, 0.0, 0.0, 0.0, 0.0, 0.0, 0.0, 0.0, 0.0, 0.0, 0.0, 0.0, 0.0, 0.0], "gap_on_the_mesh_eV": [2.05, 1.98, 1.92, 1.78, 1.62, 1.51, 1.45, 1.38, 1.45, 1.51, 1.62, 1.78, 1.92, 1.98, 2.05], "shortest_distance_across_the_plane_ang": ["S–Cd 2.42", "S–Cd 2.40", "S–Cd 2.40", "S–Cd 2.40", "S–Cd 2.40", "S–Cd 2.40", "S–Cd 2.40", "S–Cd 2.40", "S–Cd 2.40", "S–Cd 2.40", "S–Cd 2.40", "S–Cd 2.40", "S–Cd 2.40", "S–Cd 2.40", "S–Cd 2.42"]}, "at_the_highest_point_r2SCAN": {"on_the_coarser_mesh_mJ_per_m2": 918, "nearest_inequivalent_atoms": [{"element": "Cd", "height_ang": -3.4, "neighbours_ang": "1 S at 2.484, 1 S at 2.549, 2 S at 2.554", "bader_charge_e": 0.96}, {"element": "S", "height_ang": -3.39, "neighbours_ang": "1 Cd at 2.489, 1 Cd at 2.549, 2 Cd at 2.564", "bader_charge_e": -0.93}, {"element": "S", "height_ang": -1.1, "neighbours_ang": "1 Cd at 2.397, 1 Cd at 2.421, 1 Cd at 2.484", "bader_charge_e": -0.93}, {"element": "Cd", "height_ang": -1.06, "neighbours_ang": "1 S at 2.398, 1 S at 2.421, 1 S at 2.489", "bader_charge_e": 0.9}, {"element": "Cd", "height_ang": 1.1, "neighbours_ang": "1 S at 2.397, 1 S at 2.420, 1 S at 2.488", "bader_charge_e": 0.9}, {"element": "S", "height_ang": 3.43, "neighbours_ang": "1 Cd at 2.488, 1 Cd at 2.549, 2 Cd at 2.564", "bader_charge_e": -0.93}], "cell_ang": [[4.164, 0.0, 0.0], [0.0, 6.765, 0.0], [-2.082, 0.0, 22.502]], "atoms_ang": ["Cd 0.000 3.369 0.623", "S 0.000 0.819 0.656", "Cd 0.000 -0.014 3.061", "S 0.000 4.202 3.025", "Cd 2.082 3.374 4.231", "S 2.082 0.821 4.270", "Cd 2.082 -0.033 6.667", "S 2.082 4.199 6.627", "Cd 0.000 3.394 7.868", "S 0.000 0.846 7.878", "Cd 0.000 -0.025 10.210", "S 0.000 4.320 10.173", "Cd 0.000 3.360 12.369", "S 0.000 0.940 12.405", "Cd 0.000 0.013 14.708", "S 0.000 4.229 14.701", "Cd 2.082 3.350 15.911", "S 2.082 0.816 15.950", "Cd 2.082 -0.008 18.347", "S 2.082 4.203 18.308", "Cd 0.000 3.369 19.516", "S 0.000 0.820 19.552", "Cd 0.000 -0.013 21.955", "S 0.000 4.202 21.922"]}}, "perfect_crystal_r2SCAN": {"space_group": "P6_3mc (186)", "unstrained_cell_to_which_the_indices_refer": {"a_ang": 4.164, "b_ang": 4.164, "c_ang": 6.765, "alpha": 90.0, "beta": 90.0, "gamma": 120.0}, "bulk_modulus_at_fixed_shape_and_sites_GPa": 60, "unstrained_gap_eV": 1.64, "atoms": [{"element": "Cd", "neighbours_ang": "3 S at 2.544, 1 S at 2.550", "bader_charge_e": 0.95}, {"element": "S", "neighbours_ang": "3 Cd at 2.544, 1 Cd at 2.550", "bader_charge_e": -0.95}]}, "run_times": ["r²SCAN relaxation of the perfect crystal, in the DFT code (4 atoms): 13 s on 8 vCPUs (AMD EPYC).", "a search of paths of slip on the learned potential PET-MAD (16 atoms): 47 s on 16 vCPUs (AMD EPYC).", "r²SCAN single points of the perfect crystal, in the DFT code (24 atoms): 64 s on 8 vCPUs (AMD EPYC 9755).", "r²SCAN relaxations and single points along a slip, in the DFT code, 3 runs (24 atoms): 121 to 1,831 s each on 16 vCPUs (Intel Xeon, Intel Xeon 6975P-C).", "HSE06 single points on r²SCAN's structures, in the DFT code (24 atoms): 353 s on 16 vCPUs (Intel Xeon 6975P-C).", "PBEsol search for the perfect crystal's volume, in the DFT code (4 atoms): 5 s on 8 vCPUs (AMD EPYC).", "PBEsol single points on r²SCAN's structures, in the DFT code (24 atoms): 100 s on 16 vCPUs (Intel Xeon 6975P-C).", "LDA search for the perfect crystal's volume, in the DFT code (4 atoms): 4 s on 8 vCPUs (AMD EPYC).", "LDA single points on r²SCAN's structures, in the DFT code (24 atoms): 125 s on 16 vCPUs (Intel Xeon Platinum 8488C)."]}